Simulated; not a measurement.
{"series": "Pairs of Hf on a site of Ge with a defect on a site of O in quartz-type GeO2, at the charge +1", "what_changes": "the partner", "about": "These values are gathered from the members' own records, and the series may have further members that aren't given here. A pair of members is compared in the methods that have both. The methods disagree on it if two put it in opposite orders, each by more than any stated margin, and it's otherwise too close to tell if one is within that margin. Signs are counted likewise. A percentage is null where the mean size is within the margin. Agreement between methods doesn't show that they're right.", "quantities": [{"quantity": "the relaxation volume with the Fermi level tied to the conduction band's edge, in Å³", "methods_and_checks": ["Plane-wave PAW DFT, from supercells' stresses, with each method on its own lattice. Against measurements, and as a share of their mean size, HSE06 missed the volumes of 12 dopants in Si, Ge, GaAs and diamond by 20% on average, the pressure shifts of 16 levels in Si, Ge, GaAs and InP by 19%, and the traceless dipoles of 6 defects in Si and diamond by 26%, with every clear sign right. Most of those levels' shifts are largely the band's own. No other host was checked, and so no oxide or nitride."], "members": [{"member": "F on a site of O", "HSE06": 21.9, "DD-r²SCAN": 18.8, "r²SCAN": 16.5}, {"member": "N on a site of O", "HSE06": 21.1, "DD-r²SCAN": 20.2, "r²SCAN": 17.7}], "agreement": {"margin": 0.7, "all methods": {"on_each_member's_sign": {"agree": 2, "disagree": 0}, "on_each_pair's_order": {"agree": 0, "disagree": 1}}, "DD-r²SCAN against HSE06": {"on_each_member's_sign": {"agree": 2, "disagree": 0}, "on_each_pair's_order": {"agree": 0, "disagree": 1}, "mean_difference": -2.0, "mean_absolute_difference_as_percent_of_the_mean_size": 9.3, "mean_absolute_difference_in_changes_between_members_as_percent_of_their_mean_size": 275.0}, "r²SCAN against HSE06": {"on_each_member's_sign": {"agree": 2, "disagree": 0}, "on_each_pair's_order": {"agree": 0, "disagree": 1}, "mean_difference": -4.4, "mean_absolute_difference_as_percent_of_the_mean_size": 20.5, "mean_absolute_difference_in_changes_between_members_as_percent_of_their_mean_size": 250.0}}}]}